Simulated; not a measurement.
{"material": "amorphous Si₅₉Y₂₉Sc₁₂ oxide", "family": "silicate, aluminate and oxynitride glasses", "design": {"Al": 0, "Mg": 0, "Sr": 0, "La": 0, "Y": 29, "Sc": 12, "Ta": 0, "Ti": 0, "nitrogen": 0}, "nominal_atomic_percent": {"Si": 21.11, "Y": 10.38, "Sc": 4.29, "O": 64.22}, "method": "One small cell of this glass, which a learned potential quenched from the melt. r²SCAN in the DFT code relaxed the atoms without spin, in a cell whose volume the potential had set, and HSE06 was run on the result. A gap lies between a cell's highest filled and lowest empty levels at Γ, so tail and defect states count. The formation energy is from the elements' crystals and O₂ and N₂ molecules, with no correction. The quench is many orders of magnitude faster than any real melt's, and the glass has no hydrogen or pores, so a deposited film may be denser or lighter. This composition may crystallise or unmix when it is really melted.", "check_against_measurements": "None of these values has been checked against measurements.", "atoms_in_the_cell": {"O": 52, "Sc": 3, "Si": 17, "Y": 9}, "shows_crystalline_order": false, "formation_energy_ev_per_atom": -3.272, "r2scan_gap_ev": 4.329, "hse06_gap_ev": 5.577, "relaxation": {"converged": true, "steps": 7, "energy_change_ev": -0.122, "largest_force_left_ev_per_angstrom": 0.048}, "structure_from_the_learned_potential": {"cubic_cell_side_angstrom": 10.366, "positions_angstrom": {"O": [[2.426, 7.159, 0.25], [9.753, 0.949, 9.129], [6.751, 8.933, 10.356], [1.575, 1.556, 7.355], [2.965, 7.483, 8.09], [6.751, 8.592, 2.635], [5.996, 8.22, 5.144], [5.175, 1.069, 4.522], [9.574, 7.902, 4.943], [5.147, 2.672, 6.626], [4.835, 1.884, 9.65], [9.135, 6.004, 9.35], [1.901, 9.763, 1.487], [7.383, 2.082, 0.186], [8.953, 9.567, 1.367], [0.418, 3.894, 9.459], [7.283, 6.192, 3.813], [4.233, 0.302, 6.954], [3.043, 4.34, 9.07], [1.745, 3.837, 5.836], [7.92, 3.012, 3.201], [4.198, 9.025, 9.794], [0.199, 6.389, 1.234], [3.264, 8.756, 3.665], [5.428, 6.658, 9.787], [5.607, 3.922, 0.854], [7.077, 4.027, 5.554], [4.893, 6.676, 3.249], [0.388, 2.014, 4.857], [5.296, 1.537, 1.922], [2.885, 1.038, 3.271], [4.092, 3.31, 3.468], [2.138, 2.051, 10.262], [2.308, 6.344, 2.816], [5.872, 8.508, 7.86], [8.766, 4.479, 1.119], [0.798, 9.785, 3.81], [10.346, 2.428, 2.003], [8.111, 6.609, 6.969], [2.056, 4.518, 1.112], [1.407, 9.106, 6.248], [6.842, 3.935, 8.29], [4.91, 5.14, 7.164], [1.842, 9.634, 9.188], [9.457, 10.25, 5.938], [0.258, 6.063, 7.086], [8.065, 7.014, 1.153], [9.511, 8.405, 8.119], [10.061, 4.495, 3.513], [6.925, 0.688, 6.331], [3.187, 6.726, 5.303], [9.628, 2.971, 6.875]], "Sc": [[3.231, 1.039, 8.839], [0.329, 10.138, 7.82], [5.131, 4.801, 9.322]], "Si": [[7.693, 8.607, 1.278], [6.065, 4.023, 6.84], [1.884, 3.637, 10.024], [2.215, 9.88, 3.027], [3.373, 7.11, 3.759], [6.302, 7.495, 3.727], [9.246, 3.552, 2.419], [5.371, 1.156, 6.158], [5.832, 2.281, 0.508], [1.773, 6.137, 1.295], [0.801, 2.588, 6.356], [9.151, 5.999, 0.596], [2.758, 8.296, 9.49], [0.173, 9.19, 5.193], [5.625, 8.22, 9.442], [4.402, 1.715, 3.257], [9.434, 6.782, 7.933]], "Y": [[0.168, 0.505, 0.741], [1.665, 3.256, 3.533], [7.665, 8.81, 6.59], [2.489, 5.483, 7.127], [8.487, 1.96, 5.25], [4.017, 8.527, 6.433], [6.086, 4.397, 3.055], [8.814, 2.977, 9.121], [9.062, 5.781, 5.152]]}}, "structure_relaxed_by_dft": {"cubic_cell_side_angstrom": 10.366, "positions_angstrom": {"O": [[2.428, 7.147, 0.196], [9.758, 0.931, 9.133], [6.745, 8.953, 10.35], [1.551, 1.534, 7.356], [2.97, 7.479, 8.064], [6.745, 8.602, 2.637], [5.981, 8.228, 5.139], [5.158, 1.065, 4.572], [9.595, 7.915, 4.927], [5.08, 2.68, 6.678], [4.879, 1.821, 9.714], [9.126, 6.015, 9.328], [1.927, 9.752, 1.481], [7.427, 2.068, 0.229], [8.942, 9.551, 1.377], [0.42, 3.86, 9.437], [7.27, 6.204, 3.818], [4.237, 0.29, 6.999], [3.05, 4.334, 9.063], [1.75, 3.803, 5.843], [7.96, 3.074, 3.197], [4.183, 9.055, 9.776], [0.187, 6.464, 1.204], [3.257, 8.764, 3.684], [5.41, 6.679, 9.809], [5.627, 3.905, 0.873], [7.007, 3.98, 5.538], [4.884, 6.695, 3.224], [0.394, 1.993, 4.836], [5.357, 1.55, 1.991], [2.893, 1.037, 3.267], [4.097, 3.301, 3.507], [2.165, 2.058, 10.269], [2.292, 6.398, 2.777], [5.856, 8.494, 7.863], [8.794, 4.5, 1.109], [0.79, 9.788, 3.783], [10.352, 2.429, 2.0], [8.114, 6.601, 6.937], [2.033, 4.536, 1.09], [1.428, 9.102, 6.226], [6.809, 3.924, 8.293], [4.887, 5.149, 7.192], [1.823, 9.613, 9.18], [9.469, 10.25, 5.932], [0.264, 6.053, 7.079], [8.033, 7.011, 1.135], [9.501, 8.399, 8.082], [10.124, 4.519, 3.487], [6.912, 0.723, 6.37], [3.179, 6.703, 5.269], [9.616, 2.939, 6.842]], "Sc": [[3.282, 1.007, 8.94], [0.343, 10.14, 7.822], [5.144, 4.82, 9.35]], "Si": [[7.678, 8.608, 1.276], [6.023, 4.021, 6.853], [1.881, 3.637, 10.009], [2.215, 9.878, 3.017], [3.368, 7.116, 3.734], [6.289, 7.505, 3.726], [9.29, 3.59, 2.402], [5.349, 1.17, 6.21], [5.88, 2.265, 0.552], [1.752, 6.149, 1.261], [0.799, 2.55, 6.343], [9.143, 6.02, 0.574], [2.762, 8.294, 9.46], [0.192, 9.201, 5.184], [5.612, 8.238, 9.445], [4.411, 1.711, 3.292], [9.431, 6.776, 7.907]], "Y": [[0.151, 0.488, 0.754], [1.658, 3.24, 3.546], [7.663, 8.825, 6.617], [2.512, 5.452, 7.121], [8.47, 1.949, 5.231], [3.964, 8.549, 6.41], [6.104, 4.382, 3.088], [8.813, 2.944, 9.099], [9.105, 5.82, 5.137]]}}, "run_times": ["a learned potential's quench at 7 K/ps in LAMMPS, 4 melts to a run, 4 runs (397 atoms): 4,561 to 5,145 s each on 4 vCPUs (AMD EPYC).", "a learned potential's quench of 6 small cells in LAMMPS (81 atoms): 297 s on 4 vCPUs (AMD EPYC).", "r²SCAN relaxation, 6 runs (81 atoms): 24 to 119 s each on 16 vCPUs (AMD EPYC, Intel Xeon).", "r²SCAN single point, 6 runs (81 atoms): 6 to 13 s each on 16 vCPUs (AMD EPYC, Intel Xeon).", "HSE06 single point, 6 runs (81 atoms): 9 to 17 s each on 16 vCPUs (AMD EPYC)."]}